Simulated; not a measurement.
{"formula": "Sr3AlN3", "space_group": "P2_1/c", "property": "surface energy and band edges", "of": {"face": "(1 0 -1)", "termination": "half a plane of Sr, with 2 N at 1.34 Å, N at 1.76 Å, SrAl at 2.07 Å, half a plane of Sr at 2.30 Å, 2 Sr at 3.03 Å, SrAl at 3.22 Å, N at 3.53 Å, 2 N at 3.95 Å, 2 N at 4.40 Å, N at 4.83 Å, SrAl at 5.14 Å, 2 Sr at 5.33 Å and 2 Sr at 6.09 Å beneath it as cut"}, "method": {"name": "r²SCAN on a slab", "program": "dft"}, "notes": ["The cut isn't flat, but goes round some atoms.", "The slab is bare and stoichiometric. A learned potential (PET-OMat) chose its cut and starting positions, from which r²SCAN relaxed it, with its middle held.", "The remaining notes are on the crystal's structure and ground state.", "The gap in r²SCAN is typically 20 to 30% too narrow, by our tests."], "caution": "Some of these results are doubtful; see the notes after them.", "values": {"surface_energy_J_per_m2": null, "ionisation_energy_eV": null, "electron_affinity_eV": null}, "structure": {"cell": {"a": 7.284, "b": 6.427, "c": 10.209, "beta": 94.16}, "sites": [["Sr", "4e", 0.0583, 0.141, 0.1512], ["Sr", "4e", 0.3567, 0.7028, 0.7998], ["Sr", "4e", 0.362, 0.1996, 0.9299], ["Al", "4e", 0.1551, 0.5854, 0.0605], ["N", "4e", 0.1, 0.0426, 0.3908], ["N", "4e", 0.2505, 0.6384, 0.5333], ["N", "4e", 0.3224, 0.0661, 0.6784]], "relaxed_in": "r²SCAN", "starting_structure": "a guess, made by putting other elements into another crystal's structure, and relaxing or resizing it with learned potentials", "slab": {"atoms": 84, "thickness_A": 18.4, "surface_cell": {"a": 6.43, "b": 12.1, "gamma": 90.0}}}, "ground_state": {"method": "r²SCAN", "program": "dft", "energy_above_hull_meV_per_atom": 14, "magnetic_order": "none"}, "notes_on_the_results": {"notes": ["More than 3.5 Å below the face, neighbouring atoms move 0.6 Å against each other as the slab relaxes, so it may no longer be a piece of this crystal. So its figures are unreliable, and none is given as a value.", "The cut breaks 18.0 Sr–N (2.49 to 2.85 Å) bonds per nm², besides 3.9 Sr–N (3.52 Å) contacts, for the two new faces together.", "The remaining notes are on the crystal's structure and ground state.", "Learned potentials relaxed some other structures of this formula and put them higher, and DFT didn't calculate them, so one may still be lower."], "on_the_method": {"known_error": "None applies, since it gives no value."}}, "run_times": {"this_property": ["The learned potential PET-OMat, first guess at the structure, which DFT may not use (28 atoms): 15 s on 4 vCPUs (Intel Xeon).", "The learned potential PET-OMat, screening and relaxations of candidate slabs, 4 runs: from 81 s (at most 128 atoms, 1 face) to 9.7 min (at most 128 atoms, 13 faces) on 16 vCPUs, summing to 18 min.", "r²SCAN relaxation in a fixed cell, 8 runs (cell with vacuum): from 27 s (56 atoms, 6 k-points, 6 steps) to 90 s (84 atoms, 12 k-points, 7 steps) on 16 vCPUs (AMD EPYC), summing to 7.4 min.", "r²SCAN single point, 14 runs: from 9 s (28 atoms, 75 k-points) to 60 s (84 atoms, 20 k-points, cell with vacuum) on 16 vCPUs, summing to 7.3 min.", "r²SCAN single point with band energies, 4 runs (84 atoms, cell with vacuum): from 67 s to 2.8 min (both of those: 15 k-points, bands at 14 k-points) on 16 vCPUs (AMD EPYC), summing to 8.1 min.", "r²SCAN single point with band energies, 2 runs (28 atoms, bands at 1 k-point): 11 s (18 k-points) and 16 s (24 k-points) on 4 vCPUs (AMD EPYC).", "HSE06 single point with band energies (28 atoms, 24 k-points, bands at 4 k-points): 31 s on 16 vCPUs (AMD EPYC).", "HSE06 single point, 3 runs (56 atoms, cell with vacuum): from 85 s to 2.4 min (both of those: 6 k-points) on 16 vCPUs (AMD EPYC), summing to 5.7 min.", "Together these used 13 vCPU-hours.", "These runs were for 4 cuts of its faces together."]}}